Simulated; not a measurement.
{"series": "Ordered monolayers: R = dodecyl; bare monoclinic ZrO₂(-111); 2.25 molecules per nm²", "what_changes": "the head", "about": "These values are gathered from the members' own records, and the series may have further members that aren't given here. A pair of members is compared in the methods that have both. The methods disagree on it if two put it in opposite orders, each by more than any stated margin, and it's otherwise too close to tell if one is within that margin. Signs are counted likewise. A percentage is null where the mean size is within the margin. Agreement between methods doesn't show that they're right.", "quantities": [{"quantity": "the energy of the equation, per molecule, in eV", "methods_and_checks": ["Plane-wave PAW DFT in VASP 6.6.1, at 0 K with no vibrations. rev-vdW-DF2 relaxed the structures, and r²SCAN+rVV10, optB88-vdW and BEEF-vdW are single points on those. These calculations missed our marks against measured monolayers, as their changes of work function are off by 69 to 87%, mostly too negative, and their energies are unchecked. A second, harder search of 55 random layers found a packing over 0.1 eV lower for 3 of them, by up to 0.3 eV (16%). It moved their changes of work function, which depend strongly on the packing, by about 0.14 eV (12%) on average, and by up to 1.6 eV."], "members": [{"member": "R–COOH → RCOO* + H*", "rev-vdW-DF2": -3.21, "r²SCAN+rVV10": -3.52, "optB88-vdW": -3.74, "BEEF-vdW": -2.57}, {"member": "R–NH₂ → RNH₂*", "rev-vdW-DF2": -2.21, "r²SCAN+rVV10": -2.35, "optB88-vdW": -2.67, "BEEF-vdW": -1.67}, {"member": "R–OH → RO* + H*", "rev-vdW-DF2": -2.31, "r²SCAN+rVV10": -2.48, "optB88-vdW": -2.78, "BEEF-vdW": -1.89}, {"member": "R–PO(OH)₂ → RPO₃H* + H*", "note": "Protons moved as it relaxed. In each cell the molecules have given 2 to the face, where by the equation they give 1. The values are of the relaxed structure.", "rev-vdW-DF2": -4.15, "r²SCAN+rVV10": -4.57, "optB88-vdW": -4.63, "BEEF-vdW": -3.47}, {"member": "R–SO₃H → RSO₃* + H*", "rev-vdW-DF2": -3.86, "r²SCAN+rVV10": -4.19, "optB88-vdW": -4.39, "BEEF-vdW": -3.29}], "agreement": {"margin": 0.1, "all methods": {"on_each_member's_sign": {"agree": 5, "disagree": 0}, "on_each_pair's_order": {"agree": 9, "disagree": 0, "too_close_to_tell": 1}}, "r²SCAN+rVV10 against rev-vdW-DF2": {"on_each_member's_sign": {"agree": 5, "disagree": 0}, "on_each_pair's_order": {"agree": 9, "disagree": 0, "too_close_to_tell": 1}, "mean_difference": -0.274, "mean_absolute_difference_as_percent_of_the_mean_size": 8.7, "mean_absolute_difference_in_changes_between_members_as_percent_of_their_mean_size": 13.3}, "optB88-vdW against rev-vdW-DF2": {"on_each_member's_sign": {"agree": 5, "disagree": 0}, "on_each_pair's_order": {"agree": 9, "disagree": 0, "too_close_to_tell": 1}, "mean_difference": -0.494, "mean_absolute_difference_as_percent_of_the_mean_size": 15.7, "mean_absolute_difference_in_changes_between_members_as_percent_of_their_mean_size": 3.7}, "BEEF-vdW against rev-vdW-DF2": {"on_each_member's_sign": {"agree": 5, "disagree": 0}, "on_each_pair's_order": {"agree": 9, "disagree": 0, "too_close_to_tell": 1}, "mean_difference": 0.57, "mean_absolute_difference_as_percent_of_the_mean_size": 18.1, "mean_absolute_difference_in_changes_between_members_as_percent_of_their_mean_size": 11.4}}}, {"quantity": "the change of work function, in eV", "methods_and_checks": ["Plane-wave PAW DFT in VASP 6.6.1, at 0 K with no vibrations. rev-vdW-DF2 relaxed the structures, and r²SCAN+rVV10, optB88-vdW and BEEF-vdW are single points on those. These calculations missed our marks against measured monolayers, as their changes of work function are off by 69 to 87%, mostly too negative, and their energies are unchecked. A second, harder search of 55 random layers found a packing over 0.1 eV lower for 3 of them, by up to 0.3 eV (16%). It moved their changes of work function, which depend strongly on the packing, by about 0.14 eV (12%) on average, and by up to 1.6 eV."], "members": [{"member": "R–COOH → RCOO* + H*", "rev-vdW-DF2": -0.71, "r²SCAN+rVV10": -0.7, "optB88-vdW": -0.71, "BEEF-vdW": -0.63}, {"member": "R–NH₂ → RNH₂*", "rev-vdW-DF2": -1.34, "r²SCAN+rVV10": -1.34, "optB88-vdW": -1.34, "BEEF-vdW": -1.32}, {"member": "R–OH → RO* + H*", "rev-vdW-DF2": -0.55, "r²SCAN+rVV10": -0.5, "optB88-vdW": -0.55, "BEEF-vdW": -0.48}, {"member": "R–PO(OH)₂ → RPO₃H* + H*", "note": "Protons moved as it relaxed. In each cell the molecules have given 2 to the face, where by the equation they give 1. The values are of the relaxed structure.", "rev-vdW-DF2": -1.05, "r²SCAN+rVV10": -0.99, "optB88-vdW": -1.04, "BEEF-vdW": -0.94}, {"member": "R–SO₃H → RSO₃* + H*", "rev-vdW-DF2": -1.08, "r²SCAN+rVV10": -1.06, "optB88-vdW": -1.08, "BEEF-vdW": -0.99}], "agreement": {"margin": 0.3, "all methods": {"on_each_member's_sign": {"agree": 5, "disagree": 0}, "on_each_pair's_order": {"agree": 5, "disagree": 0, "too_close_to_tell": 5}}, "r²SCAN+rVV10 against rev-vdW-DF2": {"on_each_member's_sign": {"agree": 5, "disagree": 0}, "on_each_pair's_order": {"agree": 5, "disagree": 0, "too_close_to_tell": 5}, "mean_difference": 0.028, "mean_absolute_difference_as_percent_of_the_mean_size": 3.0, "mean_absolute_difference_in_changes_between_members_as_percent_of_their_mean_size": 8.2}, "optB88-vdW against rev-vdW-DF2": {"on_each_member's_sign": {"agree": 5, "disagree": 0}, "on_each_pair's_order": {"agree": 6, "disagree": 0, "too_close_to_tell": 4}, "mean_difference": 0.002, "mean_absolute_difference_as_percent_of_the_mean_size": 0.2, "mean_absolute_difference_in_changes_between_members_as_percent_of_their_mean_size": 1.0}, "BEEF-vdW against rev-vdW-DF2": {"on_each_member's_sign": {"agree": 5, "disagree": 0}, "on_each_pair's_order": {"agree": 6, "disagree": 0, "too_close_to_tell": 4}, "mean_difference": 0.074, "mean_absolute_difference_as_percent_of_the_mean_size": 7.8, "mean_absolute_difference_in_changes_between_members_as_percent_of_their_mean_size": 10.3}}}]}